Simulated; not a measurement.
{"formula": "LaSb2", "space_group": "P2_1/c", "property": "orbital make-up of the electronic states", "method": {"name": "r²SCAN+rVV10, with Löwdin's projections of the states", "program": "our DFT code", "known_error": "In our tests on 61 crystals, our DFT code and VASP agreed within 0.05 eV on a centre and 1 point on a share nine times in ten, but another choice of orbitals often changes a share by 10 to 60% of itself, and typically moves a centre by 0.1 eV, or by 0.3 for an early metal's d and 0.7 for a metal's p."}, "notes": ["Our DFT code projects the states on free atoms' orbitals, made orthogonal by Löwdin's method, and our own script averages over energy, so counts and shares are approximate.", "A shell's centre is the mean energy of the middle 80% of its filled states, over all its element's atoms, and its marks are the means around their 10% and 90% points. Its count includes its share of the bonds, so a formally empty shell has one too.", "Energies are from the Fermi level, and states are counted down to −12 eV, or −17 for La 5d, Sb 5s and Sb 5p. A shell may have gaps between its marks, so its centre is a mean and needn't be a level. Weight in a distant band can pull a mark far out, and the centre too.", "Densities of states are of both spins, and are converged to about 5%, except beside narrow peaks and in dips. Those at the Fermi level are averaged over about 0.1 eV, so beside a steep edge they take in its tail.", "The rest of the states lies in shells that aren't named, such as most elements' outer s, or in no orbital, as between the atoms. Most metals' empty p shells aren't projected on, so their neighbours' counts and shares take in part of that weight.", "The d shell of La is wide enough to take in part of the neighbours' states, so its weight in the filled states and at the Fermi level can be too high.", "The f shell of La is empty in the free atom, so its count is mixed in from other states, and its weight in the filled states and at the Fermi level depends much on the projection.", "These states are calculated without spin–orbit coupling, which would split Sb 5p."], "caution": "The crystal's structure or ground state is in some doubt; see the notes after the results.", "values": {"filled_shells": {"La 5d": {"electrons_per_atom": 2.1, "centre_eV": -2.68, "lower_mark_eV": null, "upper_mark_eV": -0.9}, "La 4f": {"electrons_per_atom": 0.2, "centre_eV": -1.6, "lower_mark_eV": -4.9, "upper_mark_eV": -0.5}, "Sb 5s": {"electrons_per_atom": 1.6, "centre_eV": -9.23, "lower_mark_eV": -11.1, "upper_mark_eV": -5.8}, "Sb 5p": {"electrons_per_atom": 3.4, "centre_eV": -2.59, "lower_mark_eV": -5.4, "upper_mark_eV": -1.0}}, "states_at_the_fermi_level_per_eV_per_atom": 0.028, "mean_states_per_eV_per_atom_in_ranges_from_the_fermi_level": {"−1.5 to 0 eV": 0.5, "−0.3 to 0 eV": 0.041, "0 to 0.3 eV": 0.34, "0 to 1.5 eV": 0.51}, "shares_at_the_fermi_level_percent": {"La 5d": 43, "Sb 5p": 42, "La 4f": 6, "Sb 5s": 4, "the rest": 4}, "states_at_the_fermi_level_per_eV_per_atom_of_its_element": {"La 5d": 0.036, "La 4f": 0.005, "Sb 5s": 0.002, "Sb 5p": 0.018}}, "structure": {"cell": {"a": 4.485, "b": 7.514, "c": 11.512, "beta": 107.67}, "sites": [["La", "4e", 0.0939, 0.1897, 0.3617], ["Sb", "4e", 0.2478, 0.6244, 0.4471], ["Sb", "4e", 0.4575, 0.1332, 0.6773]], "relaxed_in": "r²SCAN+rVV10", "starting_structure": "a guess, made by putting other elements into another crystal's structure, and relaxing or resizing it with learned potentials"}, "ground_state": {"method": "r²SCAN+rVV10", "program": "our DFT code", "energy_above_hull_meV_per_atom": 0, "magnetic_order": "none"}, "repeats": [{"of": "the analysis of the shells", "report": ["Where the record gives no value, any figure that this repeat has for it isn't a value either.", "Our own script projected VASP's r²SCAN+rVV10 states of our DFT code's structure on free atoms' orbitals, made orthogonal by Löwdin's method, so counts and shares are approximate.", "Filled states per atom, of the shells that this analysis covers, with their centre, and in brackets their mean energies around the 10% and the 90% mark: La 5d, 2.1 electrons at −2.76 eV (−8.52 to −0.98); La 4f, 0.2 electrons at −1.65 eV (−5.01 to −0.57); Sb 5s, 1.6 electrons at −9.25 eV (−11.10 to −5.74); Sb 5p, 3.4 electrons at −2.62 eV (−5.49 to −1.02).", "Energies are from the Fermi level, and states are counted down to −12 eV, or −17 for La 5d, Sb 5s and Sb 5p. A shell may have gaps between its marks, and a little weight in a distant band can pull either one far out. The d shell of La is wide enough to take in part of its neighbours' states, so its count can be too high. The f shell of La is empty in the free atom, so what is counted in it is mixed in from other states, and depends much on the projection."]}, {"of": "the analysis of the Fermi level", "report": ["Where the record gives no value, any figure that this repeat has for it isn't a value either.", "Our own script projected VASP's r²SCAN+rVV10 states of our DFT code's structure on free atoms' orbitals, made orthogonal by Löwdin's method, so counts and shares are approximate.", "States at the Fermi level, per eV and per atom of each element: La 5d 0.045, La 4f 0.007, Sb 5s 0.002 and Sb 5p 0.021. So the states there are 43% La 5d, 7% La 4f, 4% Sb 5s, 40% Sb 5p and 6% in other orbitals. The d shell of La is wide enough to take in part of its neighbours' states, so its share can be too high. The f shell of La is empty in the free atom, so its share depends much on the projection.", "All the states, of both spins, per eV and atom: 0.035 at the Fermi level. Below it they average 0.032 over 0.3 eV and 0.480 over 1.5 eV, and above it 0.386 and 0.525.", "Within 1.5 eV of the Fermi level, and averaged over about 0.1 eV, that density is highest (1.23) at the upper end of that range. It is lowest (0.019) at −0.10 eV."]}], "notes_on_the_results": {"notes": ["Part of La 5d lies far down, among the s bands, which pull its lower mark down to −8.3 eV, so that isn't given as a value.", "Within 1.5 eV of the Fermi level the density of states, per eV and atom and averaged over about 0.1 eV, is highest (1.20) at the upper end of that range. Within 1.5 eV of the Fermi level it is lowest (0.019) at −0.05 eV.", "The remaining notes are on the crystal's structure and ground state.", "The ground state's bands, in r²SCAN+rVV10, touch or overlap only slightly, and that functional can close a real gap."]}, "run_times": {"this_property": ["Our DFT code, r²SCAN+rVV10 single point with density of states (12 atoms, 84 k-points, 810-point k-mesh for the density of states): 54 s on 16 vCPUs (AMD EPYC)."]}}